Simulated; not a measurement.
{"formula": "CoPtSi4", "space_group": "P4/mmm", "property": "Bader charges", "method": {"name": "r²SCAN, with Bader's analysis of the density", "program": "our DFT code", "known_error": "In our tests on over 100 crystals, our DFT code's and VASP's mean charges of an element differed by 0.01 e in the median, and by about 0.3 e at most, in perchlorates, where our DFT code's match a calculation with all the electrons."}, "notes": ["A Bader charge is not an oxidation state: in a salt it's usually smaller, and in an alloy it also counts how the atoms share the space.", "Our own script averages the atoms' charges, and gives any maximum of the density on a bond between two like atoms of a non-metal or metalloid to those atoms.", "Electrons between the atoms, as in an electride, count as an atom's unless the density has a maximum there.", "The values leave out spin–orbit coupling."], "values": {"mean_charges_e": {"Co": -1.01, "Pt": -2.0, "Si": 0.75}, "mean_basin_volumes_Å3": {"Co": 13.2, "Pt": 23.0, "Si": 12.1}}, "structure": {"cell": {"a": 3.819, "c": 5.794}, "sites": [["Co", "1a", 0, 0, 0], ["Pt", "1d", 0.5, 0.5, 0.5], ["Si", "4i", 0, 0.5, 0.2257]], "relaxed_in": "r²SCAN", "starting_structure": "a guess, made by putting other elements into another crystal's structure, and relaxing or resizing it with learned potentials"}, "ground_state": {"method": "r²SCAN", "program": "our DFT code", "energy_above_hull_meV_per_atom": 0, "magnetic_order": "none"}, "run_times": {"this_property": ["Our DFT code, r²SCAN single point with Bader charges (6 atoms, 972 k-points): 16 s on 4 vCPUs (AMD EPYC)."]}}